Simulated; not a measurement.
{"property": "wetting of a surface by a metal: the energies of its first pseudomorphic layers", "metal": "Re", "substrate": "bare cubic TaN(100)", "series": ["Whole layers on bare cubic TaN(100), by the metal", "Whole layers of Re, by the substrate"], "slab": "The slab was cut from the bulk crystal, with 3 atomic layers. The lowest is held at the bulk's places. Its cell has 6 atoms. Real cubic TaN has vacancies. A wider cell of this perfect, thin slab distorts, and gains about 0.17 eV for each top Ta, which this cell can't. It's soft, so the methods can differ widely on it. ", "method": "Plane-wave PAW DFT, with a dipole correction, a 15×15 k-mesh and 0.15 eV of Gaussian smearing, from which the energies are extrapolated to none. r²SCAN+rVV10 (cutoff 510 eV) chose the structures. PBEsol (510 eV), rev-vdW-DF2 (510 eV) and RPBE (510 eV) relaxed those again wherever they give a value, with no wider search. All are on r²SCAN+rVV10's lattice. In the DFT code each final energy had a search for lower electronic states with collinear spins, which doesn't try every magnetic order. There is no spin–orbit, zero-point or thermal term, and no vibrations were calculated. The free atom is in each method's lowest state, which needn't be the real atom's.", "search": "Each layer has one atom in the face's smallest cell. It was relaxed from several symmetric places on each of the lowest stacks so far. Each method then relaxed the best again from a shifted start with no symmetry, while the other places may be saddles. Each unslid stack that led in a method was also begun with the slab's free planes slid, with and without the buckling that goes with that, and the other methods also began from the lowest unslid stack. The face's smallest cell allows nothing with a longer period, such as a slightly denser or looser layer, a dislocation, a ripple, or an alloy or antiferromagnetic order within a layer, any of which could lie lower. The clean face is unreconstructed too, which favours wetting where the real one reconstructs.", "definitions": "A layer's energy is the best stack's with it less the best without it, for each atom, over the unstrained bulk metal. If the first is negative, a whole layer is lower than large islands on this bare surface, so the metal wets it in equilibrium. If it's positive, this pseudomorphic layer alone doesn't wet.", "known_errors": "This method missed our own mark against measurements. In r²SCAN+rVV10 the first layer's sign gave the observed growth in 29 of 35 pairs, and wrongly said 'wets' in 1 and 'does not wet' in 5, while guessing that metals alone are wetted gets 29. Most of the latter misses are cobalt's. Real growth needn't be in equilibrium, and no nitride or carbide was among those pairs. On twelve of their own faces, metals' layers, which should be zero, were within 0.04 eV of it (about 1% of their cohesive energies). The smallest cell can hold a layer that isn't stable. ", "doubts": ["Some of these results are doubtful; see the notes after them."], "layers'_energies_over_the_bulk_metal_eV": {"layer 1": {"r²SCAN+rVV10": 1.73, "PBEsol": 1.95, "rev-vdW-DF2": 1.8, "RPBE": 1.76}, "layer 2": {"r²SCAN+rVV10": -0.55, "PBEsol": -0.43, "rev-vdW-DF2": -0.57, "RPBE": -0.67}, "layer 3": {"r²SCAN+rVV10": 0.15, "PBEsol": 0.21, "rev-vdW-DF2": 0.28, "RPBE": 0.29}}, "agreement_on_the_sign": {"layer 1": "all 4 methods agree", "layer 2": "all 4 methods agree", "layer 3": "all 4 methods agree"}, "first_layer's_change_of_the_surface_energy_J_per_m2": {"r²SCAN+rVV10": 2.89, "PBEsol": 3.24, "rev-vdW-DF2": 3.0, "RPBE": 2.93}, "first_layer's_binding_against_free_atoms_eV": {"r²SCAN+rVV10": 6.22, "PBEsol": 6.84, "rev-vdW-DF2": 6.28, "RPBE": 5.29}, "free_atom's_unpaired_electrons": {"r²SCAN+rVV10": 5.0, "PBEsol": 5.0, "rev-vdW-DF2": 5.0, "RPBE": 5.0}, "bulk_metal_cohesive_energy_eV": {"r²SCAN+rVV10": 7.96, "PBEsol": 8.79, "rev-vdW-DF2": 8.08, "RPBE": 7.05}, "in_r²SCAN+rVV10": {"surface_cell_ang": [[3.102, 0.0], [0.0, 3.102]], "bulk_metal": "hcp, with a = 2.752 Å and c = 4.453 Å", "principal_strains_of_the_layers_percent": {"against bcc (100) at the same volume per atom": [0.7, 0.7]}, "clean_slab": {"work_function_eV": 3.38}, "with 1 layer": {"neighbours_beneath_from_the_first_layer_up": ["1 N at 2.05 Å, and straight above N at a depth of 2.05 Å"], "bader_charges_from_the_first_layer_up_e": [-0.16], "Hirshfeld_moments_from_the_first_layer_up_muB": [0.0], "top_layer's_d_band_centre_within_-10_to_8_eV_of_the_Fermi_level_eV": -0.48, "work_function_eV": 4.49, "atoms_ang": ["Ta 0.000 0.000 2.000", "N 1.551 1.551 2.000", "N 0.388 0.388 4.390", "Ta 1.929 1.929 4.094", "Ta 0.377 0.377 6.677", "N 1.932 1.932 6.324", "Re 1.958 1.958 8.372"]}, "with 2 layers": {"neighbours_beneath_from_the_first_layer_up": ["1 N at 2.15 Å, and straight above N at a depth of 2.15 Å", "1 Re at 2.58 Å and 3 Re at 2.59 Å, and straight above Ta at a depth of 3.25 Å"], "bader_charges_from_the_first_layer_up_e": [-0.05, -0.08], "Hirshfeld_moments_from_the_first_layer_up_muB": [0.0, 0.0], "top_layer's_d_band_centre_within_-10_to_8_eV_of_the_Fermi_level_eV": -0.89, "work_function_eV": 4.69, "atoms_ang": ["Ta 0.000 0.000 2.000", "N 1.551 1.551 2.000", "N 0.402 0.402 4.708", "Ta 1.956 1.956 4.182", "Ta 0.391 0.391 6.837", "N 1.944 1.944 6.569", "Re 1.948 1.948 8.717", "Re 3.498 3.498 10.086"]}, "with 3 layers": {"neighbours_beneath_from_the_first_layer_up": ["1 N at 2.12 Å, and straight above N at a depth of 2.12 Å", "3 Re at 2.76 Å and 1 Re at 2.77 Å, and straight above Ta at a depth of 3.46 Å", "3 Re at 2.53 Å, 1 Re at 2.54 Å and 1 Re at 2.94 Å, and straight above Re at a depth of 2.94 Å"], "bader_charges_from_the_first_layer_up_e": [-0.18, 0.18, -0.16], "Hirshfeld_moments_from_the_first_layer_up_muB": [0.0, 0.0, 0.0], "top_layer's_d_band_centre_within_-10_to_8_eV_of_the_Fermi_level_eV": -1.02, "work_function_eV": 4.37, "atoms_ang": ["Ta 0.000 0.000 2.000", "N 1.551 1.551 2.000", "N 0.416 0.416 4.553", "Ta 1.958 1.958 4.139", "Ta 0.407 0.407 6.750", "N 1.959 1.959 6.417", "Re 1.961 1.961 8.536", "Re 3.515 3.515 10.214", "Re 5.063 5.063 11.481"]}}, "notes_on_the_results": {"doubts": ["With the stack of 1, a layer moved from r²SCAN+rVV10's structure by 0.5 Å in PBEsol, so that energy is of another structure, which also affects any that is counted from it.", "With the stack of 3, a layer moved from r²SCAN+rVV10's structure by 0.6 Å in PBEsol, so that energy is of another structure, which also affects any that is counted from it.", "Under the stack of 1 an atom of the substrate moved by 0.7 Å in r²SCAN+rVV10, 0.5 Å in rev-vdW-DF2 and 0.8 Å in RPBE, so the energy there includes a change of the substrate itself.", "Under the stack of 2 an atom of the substrate moved by 0.8 Å in r²SCAN+rVV10, 0.7 Å in PBEsol, 0.8 Å in rev-vdW-DF2 and 0.8 Å in RPBE, so the energy there includes a change of the substrate itself.", "Under the stack of 3 an atom of the substrate moved by 0.8 Å in r²SCAN+rVV10, 0.8 Å in rev-vdW-DF2 and 0.8 Å in RPBE, so the energy there includes a change of the substrate itself."]}, "run_times": ["r²SCAN+rVV10 relaxation of a clean slab (6 atoms): 105 s on 16 vCPUs (AMD EPYC).", "r²SCAN+rVV10 relaxation of whole layers, with the search for lower states, in the DFT code, 22 runs (7 to 9 atoms): 145 to 984 s each on 8 vCPUs (AMD EPYC, Intel Xeon).", "r²SCAN+rVV10 relaxation of whole layers from a shifted start, with no symmetry, in the DFT code, 7 runs (7 to 9 atoms): 61 to 214 s each on 8 vCPUs (AMD EPYC, Intel Xeon).", "PBEsol relaxation of a clean slab, 2 runs (6 atoms): 7 to 44 s each on 16 vCPUs (AMD EPYC).", "PBEsol relaxation of whole layers, with the search for lower states, in the DFT code, 14 runs (7 to 9 atoms): 64 to 492 s each on 8 vCPUs (AMD EPYC, Intel Xeon).", "PBEsol relaxation of whole layers from a shifted start, with no symmetry, in the DFT code, 6 runs (7 to 9 atoms): 43 to 171 s each on 8 vCPUs (AMD EPYC, Intel Xeon).", "rev-vdW-DF2 relaxation of a clean slab, 2 runs (6 atoms): 9 to 40 s each on 16 vCPUs (AMD EPYC).", "rev-vdW-DF2 relaxation of whole layers, with the search for lower states, in the DFT code, 12 runs (7 to 9 atoms): 66 to 291 s each on 8 vCPUs (AMD EPYC, Intel Xeon).", "rev-vdW-DF2 relaxation of whole layers from a shifted start, with no symmetry, in the DFT code, 6 runs (7 to 9 atoms): 35 to 214 s each on 8 vCPUs (AMD EPYC, Intel Xeon).", "RPBE relaxation of a clean slab, 2 runs (6 atoms): 10 to 50 s each on 16 vCPUs (AMD EPYC).", "RPBE relaxation of whole layers, with the search for lower states, in the DFT code, 12 runs (7 to 9 atoms): 65 to 182 s each on 8 vCPUs (AMD EPYC, Intel Xeon).", "RPBE relaxation of whole layers from a shifted start, with no symmetry, in the DFT code, 6 runs (7 to 9 atoms): 43 to 98 s each on 8 vCPUs (AMD EPYC, Intel Xeon).", "r²SCAN+rVV10 single point of a clean slab, with the search for lower states, in the DFT code (6 atoms): 117 s on 16 vCPUs (AMD EPYC).", "r²SCAN+rVV10 states of a free atom in the DFT code (1 atoms): 32 s on 8 vCPUs (AMD EPYC).", "r²SCAN+rVV10 relaxation of a bulk metal in the DFT code (2 atoms): 18 s on 8 vCPUs (AMD EPYC).", "PBEsol single point of a clean slab, with the search for lower states, in the DFT code (6 atoms): 31 s on 16 vCPUs (AMD EPYC).", "PBEsol states of a free atom in the DFT code (1 atoms): 14 s on 8 vCPUs (AMD EPYC).", "PBEsol relaxation of a bulk metal in the DFT code (2 atoms): 11 s on 8 vCPUs (AMD EPYC).", "rev-vdW-DF2 single point of a clean slab, with the search for lower states, in the DFT code (6 atoms): 46 s on 16 vCPUs (AMD EPYC).", "rev-vdW-DF2 states of a free atom in the DFT code (1 atoms): 25 s on 8 vCPUs (AMD EPYC).", "rev-vdW-DF2 relaxation of a bulk metal in the DFT code (2 atoms): 15 s on 8 vCPUs (AMD EPYC).", "RPBE single point of a clean slab, with the search for lower states, in the DFT code (6 atoms): 33 s on 16 vCPUs (AMD EPYC).", "RPBE states of a free atom in the DFT code (1 atoms): 13 s on 8 vCPUs (AMD EPYC).", "RPBE relaxation of a bulk metal in the DFT code (2 atoms): 11 s on 8 vCPUs (AMD EPYC)."]}